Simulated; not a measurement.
{"material": "I4/mmm Sr₂TiO₄(001) on I-43d Th₃P₄(100)", "family": "junctions of semiconductors and insulators", "design": {"substrate": "Th3P4", "film": "Sr2TiO4", "fit": 1}, "method": "One abrupt interface between two stoichiometric slabs in vacuum, at 0 K, with the film strained to the substrate. Indices are on the axes of each space group's standard setting. Each crystal was relaxed beforehand in r²SCAN+rVV10 in VASP. The learned potential PET-MAD ranked its faces and endings, and with D3 chose the arrangement, and but for magnetic metals and some other magnets set the film's thinning and inner displacements and each slab's far face, which DFT holds as they are. r²SCAN+rVV10 in our DFT code (PAW, 480 eV, dipole correction) relaxed up to 6 Å on each side of the interface, and the same atoms of each slab alone, for up to three pairs of endings. The values are those of the pair with the highest work of separation less the cost of its two cuts, which is the potential's less what the bare slabs gain in DFT. Band edges are those of the unstrained bulk crystals in HSE06, plus any spin–orbit shift from r²SCAN in VASP, lined up by the atoms' potentials in each slab's middle, and followed to the interface along any field there.", "check_against_measurements": {"summary": "The valence offsets were compared with published measurements on 103 pairs, whatever face was measured, and the conduction offsets on 40, many of them derived from measured gaps. They were 0.91 and 0.93 eV off (root mean square). Half of the valence offsets were within 0.38 eV, but 19 missed by over 1 eV, and the worst by 3.9 eV. Sorted afterwards, those with a face that is said to be made neutral by a partly filled plane, or with a warning of a field, did no better than predicting no change, and those with a gap of over 6 eV were about 1.2 eV off. The work and the dipole are unchecked. About a fifth of the library was added after this comparison: most of its magnets, ordered alloys and semimetals, every crystal of over 24 atoms, and those with Pr, Nd or a noble gas.", "properties": {"valence offset": {"bar": "missed, with a mean error in a change of 0.92 eV, against a bar of 0.35 and 1.76 for predicting no change", "least_change_taken_as_resolved": "0.95 eV"}, "conduction offset": {"bar": "missed, with a mean error in a change of 0.70 eV, against a bar of 0.35 and 1.42 for predicting no change", "least_change_taken_as_resolved": "0.95 eV"}}}, "known_limit": "Our DFT code often warns that a k-mesh, which is shifted off Γ, lacks the crystal's symmetry. For 107 bulk crystals with that warning, the HSE06 gaps were within 0.1 eV of VASP's. Its effect on the slabs is untested.", "warnings": ["Nothing tests how far the two crystals would react in time, or whether this interface could be grown. Other faces, endings or oxygen contents can give very different values."], "caution": "Some of these results are doubtful; see the notes after them.", "substrate": {"formula": "Th3P4", "space_group": "I-43d", "lattice_lengths_A": [8.649, 8.649, 8.649], "face": "(100)", "cells_in_the_ending": 1, "outer_planes_before_relaxing": "Th, P₂ at 0.7 Å, Th at 1.1 Å, P₂ at 1.5 Å (the cut goes through a plane of Th₂, and leaves it partly filled, with Th)", "on_the_relaxed_bare_face": "each element's outermost atom lies at a depth of 0.0 Å for Th and 0.2 Å for P", "hse06_gap_eV": 0.55, "r2scan_rvv10_gap_without_spin_orbit_coupling_eV": 0.49, "spin_orbit_coupling_included": true, "bare_ionisation_energy_eV": 3.92, "bare_electron_affinity_eV": 3.38}, "film": {"formula": "Sr2TiO4", "space_group": "I4/mmm", "lattice_lengths_A": [3.881, 3.881, 12.579], "face": "(001)", "cells_in_the_ending": 1, "outer_planes_before_relaxing": "SrO, TiO₂ at 2.0 Å", "on_the_relaxed_bare_face": "each element's outermost atom lies at a depth of 0.0 Å for O, 0.2 Å for Sr and 1.9 Å for Ti", "note": "The lattice lengths are the unstrained crystal's, and the bare levels the strained film's.", "hse06_gap_eV": 3.53, "r2scan_rvv10_gap_without_spin_orbit_coupling_eV": 2.43, "spin_orbit_coupling_included": true, "bare_ionisation_energy_eV": 4.84, "bare_electron_affinity_eV": 1.3}, "fit": "5 cells of Sr₂TiO₄(001) on 1 of Th₃P₄(100), with [120] along [001], in 74.8 Å² and 182 atoms; the film is strained by −0.3% and −0.3% in the plane and +0.4% along its normal", "values": {"valence_offset_eV": -3.06, "conduction_offset_eV": -0.07, "work_of_separation_J_per_m2": 1.24, "shortest_distance_across_A": 2.21, "interface_dipole_eV": -2.14, "alignment": "between types I and II, as the two conduction edges are nearly level"}, "standard_errors": {}, "definitions": {"valence_offset_eV": "The film's valence edge less the substrate's.", "conduction_offset_eV": "The film's conduction edge less the substrate's.", "work_of_separation_J_per_m2": "The energy to part the interface into two relaxed slabs, with the film still strained.", "shortest_distance_across_A": "The shortest distance between an atom of the substrate and one of the film.", "interface_dipole_eV": "How far joining raises the film's levels against the substrate's, from where a common vacuum level puts them."}, "search": ["the learned potential PET-MAD, with D3's dispersion, relaxed 32 placings, and has a work of separation of 1.39 J/m² for this one", "Th₃P₄ ends, before relaxing and in one cell of its face, in Th, P₂ at 0.7 Å, Th at 1.1 Å, P₂ at 1.5 Å (the cut goes through a plane of Th₂, and leaves it partly filled, with Th)", "Sr₂TiO₄ ends, before relaxing and in one cell of its face, in SrO, TiO₂ at 2.0 Å"], "other_endings": [], "bonding": "shortest distance across 2.21 Å (O–Th, the film's atom first); contacts within 1.17 times their covalent radii and 0.7 Å of both atoms' shortest: O–Th 2.7 per nm² at 2.21–2.26 Å, Sr–P 5.3 per nm² at 2.89–3.28 Å", "structure": {"cell_A": [[8.649, 0.0, 0.0], [0.0, 8.649, 0.0], [0.0, 0.0, 56.0]], "symbols": "Th P P Th P P Th Th P P Th P P Th Th P P Th P P Th Th P P Th P P Th Th P P Th P P Th Th P P Th P P Th Th P P Th P P Th Th P P Th P P Th Th P P Th P P Th Th P P Th P P Th Th P P Th P P Th O Sr Ti O O Sr O O Sr Ti O O Sr O O Sr Ti O O Sr O O Sr Ti O O Sr O O Sr Ti O O Sr O O Sr Ti O O Sr O O Sr Ti O O Sr O O Sr Ti O O Sr O O Sr Ti O O Sr O O Sr Ti O O Sr O O Sr Ti O O Sr O O Sr Ti O O Sr O O Sr Ti O O Sr O O Sr Ti O O Sr O O Sr Ti O O Sr O", "substrate_atoms": 77, "positions_from_the_learned_potential_A": [[4.01, 1.07, 7.0], [1.47, 1.74, 7.36], [3.3, 7.07, 7.17], [2.15, 4.5, 7.97], [8.04, 4.97, 8.24], [4.91, 3.61, 8.08], [7.56, 2.2, 8.87], [5.56, 6.39, 8.83], [7.95, 8.01, 9.49], [4.98, 0.6, 9.54], [2.08, 8.62, 9.88], [1.49, 2.85, 10.38], [2.86, 5.87, 10.36], [8.64, 5.42, 11.03], [4.31, 3.22, 11.01], [5.81, 5.82, 11.65], [7.16, 2.82, 11.64], [6.49, 8.65, 12.07], [3.65, 0.68, 12.48], [0.68, 7.97, 12.48], [3.24, 6.49, 13.16], [1.08, 2.16, 13.16], [3.65, 3.65, 13.84], [0.68, 5.0, 13.84], [6.49, 4.32, 14.24], [5.81, 7.17, 14.65], [7.17, 1.48, 14.65], [4.32, 1.08, 15.33], [0.0, 7.57, 15.33], [1.48, 1.48, 16.0], [2.84, 7.17, 16.0], [2.16, 4.32, 16.41], [7.97, 5.0, 16.81], [5.0, 3.65, 16.81], [7.57, 2.16, 17.49], [5.41, 6.49, 17.49], [7.97, 7.97, 18.17], [5.0, 0.68, 18.17], [2.16, 0.0, 18.57], [1.48, 2.84, 18.97], [2.84, 5.81, 18.97], [0.0, 5.41, 19.65], [4.32, 3.24, 19.65], [5.81, 5.81, 20.33], [7.17, 2.84, 20.33], [6.49, 0.0, 20.73], [3.65, 0.68, 21.13], [0.68, 7.97, 21.13], [3.24, 6.49, 21.81], [1.08, 2.16, 21.81], [3.65, 3.65, 22.49], [0.68, 5.0, 22.49], [6.49, 4.32, 22.89], [5.81, 7.17, 23.3], [7.17, 1.48, 23.3], [4.32, 1.08, 23.97], [0.0, 7.57, 23.97], [1.48, 1.48, 24.65], [2.84, 7.17, 24.65], [2.16, 4.34, 25.03], [7.96, 4.97, 25.49], [4.99, 3.67, 25.48], [7.55, 2.11, 26.16], [5.42, 6.5, 26.17], [7.97, 7.97, 26.77], [4.98, 0.69, 26.77], [2.21, 8.57, 27.19], [1.51, 2.86, 27.48], [2.8, 5.81, 27.61], [8.61, 5.37, 28.24], [4.34, 3.4, 28.25], [5.8, 5.83, 29.05], [7.11, 2.75, 29.13], [6.27, 8.58, 29.53], [3.62, 1.05, 29.67], [0.52, 7.83, 29.64], [1.01, 1.81, 30.04], [1.07, 1.75, 49.0], [0.22, 7.81, 48.83], [1.08, 1.75, 47.05], [7.99, 0.88, 47.04], [1.94, 0.02, 47.04], [0.21, 7.81, 45.19], [1.07, 1.75, 45.04], [0.21, 7.8, 42.72], [1.08, 1.75, 42.56], [0.21, 7.8, 40.72], [1.94, 0.02, 40.72], [8.0, 0.88, 40.72], [1.08, 1.75, 38.88], [0.21, 7.8, 38.73], [1.01, 1.67, 36.34], [0.28, 7.72, 36.27], [1.04, 1.75, 34.47], [7.97, 0.88, 34.16], [1.92, 0.04, 34.29], [0.2, 7.67, 32.56], [8.04, 5.16, 32.49], [2.8, 6.94, 49.0], [1.95, 4.35, 48.83], [2.81, 6.94, 47.05], [1.07, 6.07, 47.04], [3.67, 5.21, 47.04], [1.94, 4.35, 45.19], [2.8, 6.94, 45.04], [1.94, 4.34, 42.72], [2.81, 6.94, 42.56], [1.94, 4.34, 40.72], [3.67, 5.21, 40.72], [1.08, 6.07, 40.72], [2.81, 6.94, 38.88], [1.94, 4.34, 38.73], [2.82, 7.03, 36.41], [1.94, 4.39, 36.26], [2.83, 6.95, 34.37], [1.08, 6.07, 34.45], [3.66, 5.19, 34.53], [1.98, 4.43, 32.62], [1.05, 1.95, 32.21], [6.26, 0.02, 49.0], [5.41, 6.08, 48.83], [6.27, 0.02, 47.05], [4.53, 7.8, 47.04], [7.13, 6.94, 47.04], [5.4, 6.08, 45.19], [6.26, 0.02, 45.04], [5.4, 6.07, 42.72], [6.27, 0.02, 42.56], [5.4, 6.07, 40.72], [7.13, 6.94, 40.72], [4.54, 7.8, 40.72], [6.27, 0.02, 38.88], [5.4, 6.07, 38.73], [6.33, 0.07, 36.38], [5.38, 6.01, 36.25], [6.29, 0.03, 34.57], [4.6, 7.83, 34.36], [7.12, 6.97, 34.33], [5.38, 6.06, 32.39], [4.5, 3.59, 32.49], [7.99, 5.21, 49.0], [7.14, 2.62, 48.83], [8.0, 5.21, 47.05], [6.26, 4.34, 47.04], [0.21, 3.48, 47.04], [7.13, 2.62, 45.19], [7.99, 5.21, 45.04], [7.13, 2.61, 42.72], [8.0, 5.21, 42.56], [7.13, 2.61, 40.72], [0.21, 3.48, 40.72], [6.27, 4.34, 40.72], [8.0, 5.21, 38.88], [7.13, 2.61, 38.73], [7.97, 5.24, 36.4], [7.09, 2.71, 36.26], [7.98, 5.2, 34.36], [6.26, 4.34, 34.42], [0.2, 3.46, 34.44], [7.01, 2.74, 32.48], [6.21, 8.52, 31.71], [4.53, 3.48, 49.0], [3.68, 0.89, 48.83], [4.54, 3.48, 47.05], [2.8, 2.61, 47.04], [5.4, 1.75, 47.04], [3.67, 0.89, 45.19], [4.53, 3.48, 45.04], [3.67, 0.88, 42.72], [4.54, 3.48, 42.56], [3.67, 0.88, 40.72], [5.4, 1.75, 40.72], [2.81, 2.61, 40.72], [4.54, 3.48, 38.88], [3.67, 0.88, 38.73], [4.56, 3.38, 36.4], [3.64, 0.9, 36.25], [4.51, 3.49, 34.36], [2.76, 2.59, 34.38], [5.43, 1.71, 34.27], [3.72, 0.84, 32.58], [2.88, 6.81, 32.52]], "relaxed_positions_A": [[4.01, 1.07, 7.0], [1.47, 1.74, 7.36], [3.3, 7.07, 7.17], [2.15, 4.5, 7.97], [8.04, 4.97, 8.24], [4.91, 3.61, 8.08], [7.56, 2.2, 8.87], [5.56, 6.39, 8.83], [7.95, 8.01, 9.49], [4.98, 0.6, 9.54], [2.08, 8.62, 9.88], [1.49, 2.85, 10.38], [2.86, 5.87, 10.36], [8.64, 5.42, 11.03], [4.31, 3.22, 11.01], [5.81, 5.82, 11.65], [7.16, 2.82, 11.64], [6.49, 8.65, 12.07], [3.65, 0.68, 12.48], [0.68, 7.97, 12.48], [3.24, 6.49, 13.16], [1.08, 2.16, 13.16], [3.65, 3.65, 13.84], [0.68, 5.0, 13.84], [6.49, 4.32, 14.24], [5.81, 7.17, 14.65], [7.17, 1.48, 14.65], [4.32, 1.08, 15.33], [0.0, 7.57, 15.33], [1.48, 1.48, 16.0], [2.84, 7.17, 16.0], [2.16, 4.32, 16.41], [7.97, 5.0, 16.81], [5.0, 3.65, 16.81], [7.57, 2.16, 17.49], [5.41, 6.49, 17.49], [7.97, 7.97, 18.17], [5.0, 0.68, 18.17], [2.16, 0.0, 18.57], [1.48, 2.84, 18.97], [2.84, 5.81, 18.97], [0.0, 5.41, 19.65], [4.32, 3.24, 19.65], [5.81, 5.81, 20.33], [7.17, 2.84, 20.33], [6.49, 0.0, 20.73], [3.65, 0.68, 21.13], [0.68, 7.97, 21.13], [3.24, 6.49, 21.81], [1.08, 2.16, 21.81], [3.65, 3.65, 22.49], [0.68, 5.0, 22.49], [6.49, 4.32, 22.89], [5.81, 7.17, 23.3], [7.17, 1.48, 23.3], [4.32, 1.08, 23.97], [0.0, 7.57, 23.97], [1.48, 1.48, 24.65], [2.84, 7.17, 24.65], [2.16, 4.33, 25.03], [7.96, 5.0, 25.48], [5.02, 3.65, 25.45], [7.56, 2.11, 26.17], [5.41, 6.52, 26.17], [7.96, 7.96, 26.8], [4.99, 0.71, 26.8], [2.21, 8.57, 27.18], [1.5, 2.88, 27.49], [2.82, 5.8, 27.6], [8.62, 5.38, 28.24], [4.34, 3.38, 28.24], [5.83, 5.83, 29.06], [7.12, 2.77, 29.19], [6.28, 8.58, 29.49], [3.63, 1.08, 29.7], [0.54, 7.81, 29.66], [1.0, 1.8, 30.06], [1.06, 1.74, 49.0], [0.21, 7.81, 48.83], [1.07, 1.75, 47.05], [7.98, 0.88, 47.04], [1.93, 0.02, 47.04], [0.21, 7.8, 45.19], [1.06, 1.75, 45.04], [0.2, 7.8, 42.72], [1.07, 1.75, 42.56], [0.2, 7.8, 40.72], [1.93, 0.02, 40.72], [7.99, 0.88, 40.72], [1.07, 1.75, 38.88], [0.2, 7.8, 38.72], [1.02, 1.68, 36.36], [0.28, 7.73, 36.25], [1.04, 1.75, 34.46], [7.96, 0.88, 34.24], [1.91, 0.04, 34.31], [0.16, 7.7, 32.56], [8.03, 5.16, 32.51], [2.79, 6.93, 49.0], [1.94, 4.35, 48.83], [2.8, 6.94, 47.05], [1.06, 6.07, 47.04], [3.66, 5.21, 47.04], [1.94, 4.34, 45.19], [2.79, 6.94, 45.04], [1.93, 4.34, 42.72], [2.8, 6.94, 42.56], [1.93, 4.34, 40.72], [3.66, 5.21, 40.72], [1.07, 6.07, 40.72], [2.8, 6.94, 38.88], [1.93, 4.34, 38.72], [2.8, 7.03, 36.44], [1.92, 4.37, 36.25], [2.82, 6.93, 34.37], [1.08, 6.07, 34.45], [3.64, 5.18, 34.55], [1.97, 4.44, 32.58], [1.01, 1.93, 32.27], [6.25, 0.01, 49.0], [5.4, 6.08, 48.83], [6.26, 0.02, 47.05], [4.52, 7.8, 47.04], [7.12, 6.94, 47.04], [5.4, 6.07, 45.19], [6.25, 0.02, 45.04], [5.39, 6.07, 42.72], [6.26, 0.02, 42.56], [5.39, 6.07, 40.72], [7.12, 6.94, 40.72], [4.53, 7.8, 40.72], [6.26, 0.02, 38.88], [5.39, 6.07, 38.72], [6.32, 0.07, 36.41], [5.38, 6.01, 36.24], [6.28, 0.02, 34.59], [4.58, 7.82, 34.41], [7.11, 6.97, 34.36], [5.4, 6.07, 32.31], [4.5, 3.59, 32.51], [7.98, 5.2, 49.0], [7.13, 2.62, 48.83], [7.99, 5.21, 47.05], [6.25, 4.34, 47.04], [0.2, 3.48, 47.04], [7.13, 2.62, 45.19], [7.98, 5.21, 45.04], [7.12, 2.61, 42.72], [7.99, 5.21, 42.56], [7.12, 2.61, 40.72], [0.2, 3.48, 40.72], [6.26, 4.34, 40.72], [7.99, 5.21, 38.88], [7.12, 2.61, 38.72], [7.97, 5.24, 36.44], [7.09, 2.7, 36.25], [7.97, 5.19, 34.36], [6.25, 4.34, 34.44], [0.2, 3.47, 34.46], [6.99, 2.69, 32.46], [6.24, 8.55, 31.75], [4.52, 3.47, 49.0], [3.67, 0.89, 48.83], [4.53, 3.48, 47.05], [2.79, 2.61, 47.04], [5.39, 1.75, 47.04], [3.67, 0.89, 45.19], [4.52, 3.48, 45.04], [3.66, 0.88, 42.72], [4.53, 3.48, 42.56], [3.66, 0.88, 40.72], [5.39, 1.75, 40.72], [2.8, 2.61, 40.72], [4.53, 3.48, 38.88], [3.66, 0.88, 38.72], [4.55, 3.38, 36.43], [3.62, 0.9, 36.24], [4.51, 3.5, 34.36], [2.76, 2.6, 34.39], [5.41, 1.71, 34.3], [3.73, 0.81, 32.57], [2.9, 6.82, 32.54]], "largest_force_eV_per_A": 0.028}, "notes_on_the_results": {"warnings": ["Th₃P₄'s bare levels, and so the dipole, are those of its partly filled plane, and may be far from a real surface's. So may the line-up, where the crystals hardly bond.", "The crystals have begun to react or mix, and the values include that. These atoms have lost at least half of their shortest bonds to their own crystal, and are bonded to the other: 1 O of Sr₂TiO₄ (from Ti to Th)."]}, "run_times": ["structure search with the learned potential PET-MAD and D3 (182 atoms): 247 s on 16 vCPUs (Intel Xeon).", "r²SCAN+rVV10 potentials and edges of a bulk crystal in our DFT code, 2 runs (7 to 14 atoms): 4 to 12 s each on 16 vCPUs (AMD EPYC).", "HSE06 band edges of a bulk crystal in our DFT code, 2 runs (7 to 14 atoms): 5 to 38 s each on 16 vCPUs (AMD EPYC).", "r²SCAN+rVV10 relaxation of a slab in our DFT code, 3 runs (77 to 182 atoms): 39 to 635 s each on 16 vCPUs (AMD EPYC, Intel Xeon).", "r²SCAN+rVV10 single point of a slab in our DFT code (182 atoms): 394 s on 60 vCPUs (Intel Xeon).", "r²SCAN+rVV10 single point of a slab in our DFT code, 2 runs (77 to 105 atoms): 78 to 153 s each on 16 vCPUs (Intel Xeon)."]}